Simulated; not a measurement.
{"formula": "Ba7Ti(BO3)6", "space_group": "R-3", "property": "infrared spectrum", "method": {"name": "r²SCAN, from the harmonic vibrations at Γ and the Born charges", "program": "dft", "known_error": "In our tests of r²SCAN on 200 measured infrared and Raman lines of 41 crystals, half of the frequencies were within 1.6% and nine in ten within 7%, soft ones worst, but no intensity was compared with a measurement."}, "notes": ["By symmetry, the optical modes are 15Ag + 15Eg, seen in Raman spectra alone; and 16Au + 16Eu, seen in infrared spectra alone.", "Only a few kinds of bond are examined in naming a mode's motion, so it may also stretch others.", "The lines are at their harmonic, transverse frequencies. Stability away from Γ wasn't calculated. Intensities are areas, averaged over directions and for a mole of the formula as it's written. A relative one has the largest as 100, and is null where symmetry forbids the line. Brackets give the direction of the field that is absorbed. Only the main shares of the kinetic energy are given.", "The remaining notes are on the crystal's structure and ground state.", "In a wide-gap oxide of Ti, V, Nb, Ta, Mo or W, the gap in r²SCAN is typically 0 to 15% below the measured edge of absorption, by our tests."], "caution": "Some of these results are doubtful; see the notes after them.", "values": {"infrared_active_lines": 32, "strongest_line_cm-1": 1119, "its_intensity_km_per_mol": 6755, "total_intensity_km_per_mol": 29167, "highest_polar_longitudinal_frequency_cm-1": 1348, "lines": [{"frequency_cm-1": 59, "symmetry": "Ag", "relative_intensity": null, "raman_active": true, "kinetic_energy": "Ba 86%"}, {"frequency_cm-1": 63, "symmetry": "Au (∥ c)", "relative_intensity": 1, "raman_active": false, "kinetic_energy": "Ba 89%"}, {"frequency_cm-1": 65, "symmetry": "Eu (⊥ c)", "relative_intensity": 1, "raman_active": false, "kinetic_energy": "Ba 92%"}, {"frequency_cm-1": 73, "symmetry": "Eu (⊥ c)", "relative_intensity": 1, "raman_active": false, "kinetic_energy": "Ba 92%"}, {"frequency_cm-1": 74, "symmetry": "Eg", "relative_intensity": null, "raman_active": true, "kinetic_energy": "Ba 98%"}, {"frequency_cm-1": 85, "symmetry": "Au (∥ c)", "relative_intensity": 0, "raman_active": false, "kinetic_energy": "Ba 82%"}, {"frequency_cm-1": 87, "symmetry": "Ag", "relative_intensity": null, "raman_active": true, "kinetic_energy": "Ba 86%"}, {"frequency_cm-1": 96, "symmetry": "Ag", "relative_intensity": null, "raman_active": true, "kinetic_energy": "Ba 92%"}, {"frequency_cm-1": 98, "symmetry": "Eg", "relative_intensity": null, "raman_active": true, "kinetic_energy": "Ba 93%"}, {"frequency_cm-1": 113, "symmetry": "Au (∥ c)", "relative_intensity": 2, "raman_active": false, "kinetic_energy": "Ba 85%"}, {"frequency_cm-1": 116, "symmetry": "Eu (⊥ c)", "relative_intensity": 2, "raman_active": false, "kinetic_energy": "Ba 79%"}, {"frequency_cm-1": 126, "symmetry": "Eg", "relative_intensity": null, "raman_active": true, "kinetic_energy": "Ba 88%"}, {"frequency_cm-1": 137, "symmetry": "Au (∥ c)", "relative_intensity": 9, "raman_active": false, "kinetic_energy": "O 54%, Ba 31%"}, {"frequency_cm-1": 145, "symmetry": "Eu (⊥ c)", "relative_intensity": 23, "raman_active": false, "kinetic_energy": "O 63%, Ba 23%"}, {"frequency_cm-1": 152, "symmetry": "Eg", "relative_intensity": null, "raman_active": true, "kinetic_energy": "O 81%", "motion": "shifts BO₃ groups"}, {"frequency_cm-1": 153, "symmetry": "Ag", "relative_intensity": null, "raman_active": true, "kinetic_energy": "O 73%, Ba 16%", "motion": "shifts BO₃ groups"}, {"frequency_cm-1": 165, "symmetry": "Eu (⊥ c)", "relative_intensity": 9, "raman_active": false, "kinetic_energy": "O 78%"}, {"frequency_cm-1": 173, "symmetry": "Au (∥ c)", "relative_intensity": 0, "raman_active": false, "kinetic_energy": "O 79%", "motion": "shifts BO₃ groups"}, {"frequency_cm-1": 177, "symmetry": "Ag", "relative_intensity": null, "raman_active": true, "kinetic_energy": "O 86%"}, {"frequency_cm-1": 188, "symmetry": "Eg", "relative_intensity": null, "raman_active": true, "kinetic_energy": "O 93%", "motion": "turns BO₃ groups"}, {"frequency_cm-1": 190, "symmetry": "Eu (⊥ c)", "relative_intensity": 3, "raman_active": false, "kinetic_energy": "O 76%", "motion": "shifts BO₃ groups"}, {"frequency_cm-1": 199, "symmetry": "Ag", "relative_intensity": null, "raman_active": true, "kinetic_energy": "O 89%", "motion": "turns BO₃ groups"}, {"frequency_cm-1": 203, "symmetry": "Au (∥ c)", "relative_intensity": 0, "raman_active": false, "kinetic_energy": "O 70%"}, {"frequency_cm-1": 210, "symmetry": "Eg", "relative_intensity": null, "raman_active": true, "kinetic_energy": "O 88%", "motion": "turns BO₃ groups"}, {"frequency_cm-1": 237, "symmetry": "Eu (⊥ c)", "relative_intensity": 2, "raman_active": false, "kinetic_energy": "O 87%", "motion": "turns BO₃ groups"}, {"frequency_cm-1": 237, "symmetry": "Au (∥ c)", "relative_intensity": 0, "raman_active": false, "kinetic_energy": "O 87%", "motion": "turns BO₃ groups"}, {"frequency_cm-1": 253, "symmetry": "Eu (⊥ c)", "relative_intensity": 15, "raman_active": false, "kinetic_energy": "O 86%", "motion": "turns BO₃ groups"}, {"frequency_cm-1": 260, "symmetry": "Eg", "relative_intensity": null, "raman_active": true, "kinetic_energy": "O 85%", "motion": "shifts BO₃ groups"}, {"frequency_cm-1": 267, "symmetry": "Au (∥ c)", "relative_intensity": 0, "raman_active": false, "kinetic_energy": "O 85%"}, {"frequency_cm-1": 269, "symmetry": "Eg", "relative_intensity": null, "raman_active": true, "kinetic_energy": "O 87%"}, {"frequency_cm-1": 275, "symmetry": "Ag", "relative_intensity": null, "raman_active": true, "kinetic_energy": "O 83%", "motion": "shifts BO₃ groups"}, {"frequency_cm-1": 297, "symmetry": "Au (∥ c)", "relative_intensity": 18, "raman_active": false, "kinetic_energy": "O 87%", "motion": "turns BO₃ groups"}, {"frequency_cm-1": 297, "symmetry": "Eu (⊥ c)", "relative_intensity": 2, "raman_active": false, "kinetic_energy": "O 83%, B 15%", "motion": "shifts BO₃ groups"}, {"frequency_cm-1": 305, "symmetry": "Eg", "relative_intensity": null, "raman_active": true, "kinetic_energy": "O 93%", "motion": "turns BO₃ groups"}, {"frequency_cm-1": 326, "symmetry": "Ag", "relative_intensity": null, "raman_active": true, "kinetic_energy": "O 85%"}, {"frequency_cm-1": 337, "symmetry": "Au (∥ c)", "relative_intensity": 19, "raman_active": false, "kinetic_energy": "Ti 61%, O 36%"}, {"frequency_cm-1": 342, "symmetry": "Ag", "relative_intensity": null, "raman_active": true, "kinetic_energy": "O 93%", "motion": "turns BO₃ groups"}, {"frequency_cm-1": 343, "symmetry": "Eu (⊥ c)", "relative_intensity": 32, "raman_active": false, "kinetic_energy": "Ti 67%, O 29%", "motion": "stretches Ti–O"}, {"frequency_cm-1": 552, "symmetry": "Au (∥ c)", "relative_intensity": 0, "raman_active": false, "kinetic_energy": "O 91%", "motion": "bends BO₃ groups"}, {"frequency_cm-1": 555, "symmetry": "Eg", "relative_intensity": null, "raman_active": true, "kinetic_energy": "O 92%", "motion": "bends BO₃ groups"}, {"frequency_cm-1": 555, "symmetry": "Eu (⊥ c)", "relative_intensity": 6, "raman_active": false, "kinetic_energy": "O 92%", "motion": "bends BO₃ groups"}, {"frequency_cm-1": 558, "symmetry": "Ag", "relative_intensity": null, "raman_active": true, "kinetic_energy": "O 93%", "motion": "bends BO₃ groups"}, {"frequency_cm-1": 606, "symmetry": "Au (∥ c)", "relative_intensity": 0, "raman_active": false, "kinetic_energy": "O 89%", "motion": "bends BO₃ groups"}, {"frequency_cm-1": 611, "symmetry": "Eg", "relative_intensity": null, "raman_active": true, "kinetic_energy": "O 89%", "motion": "bends BO₃ groups"}, {"frequency_cm-1": 620, "symmetry": "Eu (⊥ c)", "relative_intensity": 1, "raman_active": false, "kinetic_energy": "O 89%", "motion": "bends BO₃ groups"}, {"frequency_cm-1": 621, "symmetry": "Ag", "relative_intensity": null, "raman_active": true, "kinetic_energy": "O 83%, B 17%", "motion": "bends BO₃ groups"}, {"frequency_cm-1": 739, "symmetry": "Eu (⊥ c)", "relative_intensity": 14, "raman_active": false, "kinetic_energy": "B 81%, O 19%", "motion": "bends BO₃ groups"}, {"frequency_cm-1": 745, "symmetry": "Au (∥ c)", "relative_intensity": 1, "raman_active": false, "kinetic_energy": "B 80%, O 20%", "motion": "bends BO₃ groups"}, {"frequency_cm-1": 752, "symmetry": "Eg", "relative_intensity": null, "raman_active": true, "kinetic_energy": "B 79%, O 21%", "motion": "bends BO₃ groups"}, {"frequency_cm-1": 759, "symmetry": "Ag", "relative_intensity": null, "raman_active": true, "kinetic_energy": "B 77%, O 23%", "motion": "bends BO₃ groups"}, {"frequency_cm-1": 897, "symmetry": "Au (∥ c)", "relative_intensity": 18, "raman_active": false, "kinetic_energy": "O 93%", "motion": "stretches B–O"}, {"frequency_cm-1": 910, "symmetry": "Eu (⊥ c)", "relative_intensity": 6, "raman_active": false, "kinetic_energy": "O 96%", "motion": "stretches B–O"}, {"frequency_cm-1": 910, "symmetry": "Eg", "relative_intensity": null, "raman_active": true, "kinetic_energy": "O 96%", "motion": "stretches B–O"}, {"frequency_cm-1": 942, "symmetry": "Ag", "relative_intensity": null, "raman_active": true, "kinetic_energy": "O 100%", "motion": "stretches B–O symmetrically"}, {"frequency_cm-1": 1118, "symmetry": "Eg", "relative_intensity": null, "raman_active": true, "kinetic_energy": "B 71%, O 29%", "motion": "stretches B–O antisymmetrically"}, {"frequency_cm-1": 1119, "symmetry": "Au (∥ c)", "relative_intensity": 100, "raman_active": false, "kinetic_energy": "B 72%, O 27%", "motion": "stretches B–O antisymmetrically"}, {"frequency_cm-1": 1147, "symmetry": "Eu (⊥ c)", "relative_intensity": 44, "raman_active": false, "kinetic_energy": "B 70%, O 28%", "motion": "stretches B–O antisymmetrically"}, {"frequency_cm-1": 1236, "symmetry": "Ag", "relative_intensity": null, "raman_active": true, "kinetic_energy": "B 67%, O 32%", "motion": "stretches B–O antisymmetrically"}, {"frequency_cm-1": 1298, "symmetry": "Eu (⊥ c)", "relative_intensity": 98, "raman_active": false, "kinetic_energy": "B 75%, O 25%", "motion": "stretches B–O antisymmetrically"}, {"frequency_cm-1": 1304, "symmetry": "Ag", "relative_intensity": null, "raman_active": true, "kinetic_energy": "B 75%, O 25%", "motion": "stretches B–O antisymmetrically"}, {"frequency_cm-1": 1308, "symmetry": "Eg", "relative_intensity": null, "raman_active": true, "kinetic_energy": "B 74%, O 26%", "motion": "stretches B–O antisymmetrically"}, {"frequency_cm-1": 1317, "symmetry": "Au (∥ c)", "relative_intensity": 2, "raman_active": false, "kinetic_energy": "B 74%, O 26%", "motion": "stretches B–O antisymmetrically"}]}, "structure": {"cell": {"a": 13.055, "c": 9.579}, "sites": [["Ba", "3a", 0, 0, 0], ["Ba", "18f", 0.0403, 0.4707, 0.3031], ["Ti", "3b", 0, 0, 0.5], ["B", "18f", 0.0595, 0.1908, 0.2521], ["O", "18f", 0.0079, 0.2544, 0.2098], ["O", "18f", 0.0362, 0.1411, 0.388], ["O", "18f", 0.0386, 0.8633, 0.1707]], "relaxed_in": "r²SCAN", "starting_structure": "a guess, made by putting other elements into another crystal's structure, and relaxing or resizing it with learned potentials"}, "ground_state": {"method": "r²SCAN", "program": "dft", "energy_above_hull_meV_per_atom": 0, "magnetic_order": "none"}, "notes_on_the_results": {"notes": ["The second strongest line, at 1298 cm⁻¹, is 98% as strong as the strongest, so a small error could make them change places.", "The Born charges, as means over directions and each element's atoms, are 2.71 for Ba, 5.29 for Ti, 2.17 for B and −2.07 for O. A line's dipole needn't follow from the mean Born charges, since their principal values run from 2.31 to 3.35 for Ba, from 0.46 to 3.39 for B and from −3.82 to −1.24 for O."]}, "run_times": {"this_property": ["r²SCAN DFPT Γ-point phonons, permittivity and Born charges with their ground state (32 atoms, 3×3×3 k-mesh, further k-points of its own for the field's response): 65 s on 16 vCPUs (AMD EPYC)."]}}